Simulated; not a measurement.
{"material": "Fm-3m CsH(110) on Pm-3m SrMnO₃(110)", "family": "junctions of semiconductors and insulators", "design": {"substrate": "SrMnO3", "film": "CsH", "fit": 1}, "method": "Our DFT code. r²SCAN+rVV10 with PAW at 480 eV and a dipole correction, on two stoichiometric slabs that meet at one interface, in vacuum. A metal's slab is about 12 Å thick, and another's about 18 to 22 Å, or less in the densest crystals. The learned potential PET-MAD, with D3, thins the strained film, relaxes each slab's far face, and searches the placings of a few stored endings. It moves a magnetic metal, and some other magnets, only as a whole, and those thin as a usual metal does. For up to three pairs of endings, DFT then relaxes up to 6 Å on each side of the interface, with the rest of the film rigid, and the same atoms of each slab alone. The values are those of the pair with the highest work of separation less the cost of its two cuts, which is the potential's less what the bare slabs gain in DFT. Band edges are the unstrained bulk crystals' in HSE06, plus spin–orbit shifts from r²SCAN in VASP where an element is as heavy as Cu (in a magnet, only with Se, Br, Te or I). They are lined up by the atoms' potentials in each slab's middle, and followed to the interface along any field there. Where a metal's carriers enter r²SCAN's own bands, they are read just behind the relaxed atoms. The crystals were relaxed once beforehand in VASP's r²SCAN+rVV10, and PET-MAD ranked their faces.", "check_against_measurements": {"summary": "The valence offsets were compared with published measurements on 103 pairs, whatever face was measured, and the conduction offsets on 40, many of them derived from measured gaps. They were 0.91 and 0.93 eV off (root mean square). Half of the valence offsets were within 0.38 eV, but 19 missed by over 1 eV, and the worst by 3.9 eV. Sorted afterwards, those with a face that is said to be made neutral by a partly filled plane, or with a warning of a field, did no better than predicting no change, and those with a gap of over 6 eV were about 1.2 eV off. The work and the dipole are unchecked. About a fifth of the library was added after this comparison: most of its magnets, ordered alloys and semimetals, every crystal of over 24 atoms, and those with Pr, Nd or a noble gas.", "properties": {"valence offset": {"bar": "missed, with a mean error in a change of 0.92 eV, against a bar of 0.35 and 1.76 for predicting no change", "least_change_taken_as_resolved": "0.95 eV"}, "conduction offset": {"bar": "missed, with a mean error in a change of 0.70 eV, against a bar of 0.35 and 1.42 for predicting no change", "least_change_taken_as_resolved": "0.95 eV"}}}, "known_limit": "Our DFT code often warns that a k-mesh, which is shifted off Γ, lacks the crystal's symmetry. For 107 bulk crystals with that warning, the HSE06 gaps were within 0.1 eV of VASP's. Its effect on the slabs is untested.", "no_result": "In the learned potential PET-MAD the two crystals' atoms mix at once, so the search found no abrupt interface.", "run_times": ["HSE06 band edges of a bulk crystal in our DFT code, 2 runs (2 to 10 atoms): 4 to 10 s each on 16 vCPUs (AMD EPYC).", "r²SCAN+rVV10 potentials and edges of a bulk crystal in our DFT code, 2 runs (2 to 10 atoms): 3 to 9 s each on 16 vCPUs (AMD EPYC)."]}